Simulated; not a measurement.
{"series": "Mo clusters on Si₀.₅Ge₀.₅(100)-(2×1), with one H on each dimer atom", "what_changes": "the number of atoms", "about": "These values are gathered from the members' own records, and the series may have further members that aren't given here. A pair of members is compared in the methods that have both. The methods disagree on it if two put it in opposite orders, each by more than any stated margin, and it's otherwise too close to tell if one is within that margin. Signs are counted likewise. A percentage is null where the mean size is within the margin. Agreement between methods doesn't show that they're right.", "quantities": [{"quantity": "energy per atom over the bulk metal, in eV", "methods_and_checks": ["Slab DFT in our DFT code, on the lowest flat and heaped clusters that a search with learned potentials and DFT found. Each semilocal method relaxed those, and any hybrid's or VASP's values are single points. A positive binding is a gain. One that breaks or much stretches a bond of the slab counts as reacted, and is used only where no other was found, or where most clusters react. A cluster is heaped if an atom sits on top of others, or stands over 1.2 Å above one and clearly further from the slab, so an upright one counts. Any other is called flat, and can be tilted, puckered or even three-dimensional. Either may be a saddle. This method missed our own marks against measurements. In r²SCAN+rVV10, dimers' binding on metals had a median error of 47% (0.09 eV; always guessing the measured median gives 34%), too strong in 6 of 14, with the right sign in 10 of 11 changes over 0.1 eV. Lone atoms' binding, nearly all on metals, had a median error of 26% (0.53 eV; always guessing the measured median gives 15%), too strong in 21 of 26, with the right sign in 48 of 62 changes over 0.1 eV. Whether the flat cluster of six is the lower gave the observed wetting in 50 of 59 pairs, and wrongly said 'wets' in 9 and 'does not wet' in 0, while guessing that metals alone are wetted gets 50. No nitride, silica or passivated face was among these. The search can miss a form's lowest cluster, and the slab, its mesh or a sheet's cell can be too small. A search of twice the effort from another seed, on 25 random pairs whose surface mostly stays intact, ended over 0.1 eV lower for 8 of 129 structures and as much higher for 1 (by at most 1.2 eV, or 11% of that one's binding against free atoms). It found 6 forms that the first hadn't, and missed 3. With a denser mesh (and a metal one layer thicker) or a wider sheet, the binding per atom of 12 clusters of four against free atoms moved by at most 0.09 eV (2%). Heaped less flat moved by at most 0.11 eV (10% of its mean size), but for one case whose new search missed the lowest heap, by 2.0 eV."], "members": [{"member": "2 atoms", "note": "The surface reacts, and a lower structure may well have been missed.", "r²SCAN+rVV10": 2.53, "PBEsol": 2.29, "rev-vdW-DF2": 2.33}, {"member": "3 atoms", "note": "In PBEsol a structure is from another search. The surface reacts, and a lower structure may well have been missed.", "r²SCAN+rVV10": 2.08, "PBEsol": 1.85, "rev-vdW-DF2": 1.91}], "agreement": {"margin": 0.04, "all methods": {"on_each_member's_sign": {"agree": 2, "disagree": 0}, "on_each_pair's_order": {"agree": 1, "disagree": 0}}, "PBEsol against r²SCAN+rVV10": {"on_each_member's_sign": {"agree": 2, "disagree": 0}, "on_each_pair's_order": {"agree": 1, "disagree": 0}, "mean_difference": -0.235, "mean_absolute_difference_as_percent_of_the_mean_size": 10.2, "mean_absolute_difference_in_changes_between_members_as_percent_of_their_mean_size": 2.2}, "rev-vdW-DF2 against r²SCAN+rVV10": {"on_each_member's_sign": {"agree": 2, "disagree": 0}, "on_each_pair's_order": {"agree": 1, "disagree": 0}, "mean_difference": -0.185, "mean_absolute_difference_as_percent_of_the_mean_size": 8.0, "mean_absolute_difference_in_changes_between_members_as_percent_of_their_mean_size": 6.7}}}]}